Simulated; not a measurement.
{"series": "Adsorption of Zr(NMe2)4 on the Cl-ended (100) faces of Si and Ge", "what_changes": "the share of Ge", "about": "These values are gathered from the members' own records, and the series may have further members that aren't given here. A pair of members is compared in the methods that have both. The methods disagree on it if two put it in opposite orders, each by more than any stated margin, and it's otherwise too close to tell if one is within that margin. Signs are counted likewise. A percentage is null where the mean size is within the margin. Agreement between methods doesn't show that they're right.", "quantities": [{"quantity": "adsorption energy, in eV", "methods_and_checks": ["Plane-wave PAW DFT, with one adsorbate in a periodic slab's cell. A learned potential proposed the poses, r²SCAN+rVV10 relaxed the best, and the other functionals took its lowest structure, which they relaxed again on metals and left as it was elsewhere, so another form may be lower in them. Each value is for the lowest structure found in which the adsorbate stays whole, counted from the clean slab and the free adsorbate, and is negative for binding. A member that reacted in every start, or in effect in its lowest structure, is missing. Reactions weren't searched for and no barrier was calculated, so a member with no remark on a lower product may be only metastable too. Members can also differ in their cell, as each one's coverage shows, and unlike surfaces in their slab's thickness and in how fully they're ended."], "members": [{"member": "Si(100)-(2×1), with one Cl on each dimer atom", "note": "0.8 per nm²; no bond to the surface; the search also met a lower product of a reaction, at -0.84 eV in r²SCAN+rVV10; its class is unchecked against measurements; its own record has a doubt", "r²SCAN+rVV10": -0.63, "rev-vdW-DF2": -0.56, "RPBE-D3": -0.57, "HSE06-D3": -0.67}, {"member": "Si₀.₅Ge₀.₅(100)-(2×1), with one Cl on each dimer atom", "note": "0.8 per nm²; N bonded to the surface's Si at 1.87 Å; the search also met a lower product of a reaction, at -1.73 eV in r²SCAN+rVV10; its class is unchecked against measurements", "r²SCAN+rVV10": -0.85, "rev-vdW-DF2": -0.63, "RPBE-D3": -0.35, "HSE06-D3": -0.84, "ωB97M-V": -1.08}, {"member": "Ge(100)-(2×1), with one Cl on each dimer atom", "note": "0.8 per nm²; no bond to the surface; the search also met a lower product of a reaction, at -1.43 eV in r²SCAN+rVV10; its class is unchecked against measurements; its own record has a doubt", "r²SCAN+rVV10": -0.66, "rev-vdW-DF2": -0.64, "RPBE-D3": -0.63, "HSE06-D3": -0.66}], "agreement": {"margin": 0.05, "all methods": {"on_each_member's_sign": {"agree": 3, "disagree": 0}, "on_each_pair's_order": {"agree": 0, "disagree": 2, "too_close_to_tell": 1}}, "rev-vdW-DF2 against r²SCAN+rVV10": {"on_each_member's_sign": {"agree": 3, "disagree": 0}, "on_each_pair's_order": {"agree": 1, "disagree": 0, "too_close_to_tell": 2}, "mean_difference": 0.103, "mean_absolute_difference_as_percent_of_the_mean_size": 14.5, "mean_absolute_difference_in_changes_between_members_as_percent_of_their_mean_size": 90.9}, "RPBE-D3 against r²SCAN+rVV10": {"on_each_member's_sign": {"agree": 3, "disagree": 0}, "on_each_pair's_order": {"agree": 0, "disagree": 2, "too_close_to_tell": 1}, "mean_difference": 0.197, "mean_absolute_difference_as_percent_of_the_mean_size": 27.6, "mean_absolute_difference_in_changes_between_members_as_percent_of_their_mean_size": 213.6}, "HSE06-D3 against r²SCAN+rVV10": {"on_each_member's_sign": {"agree": 3, "disagree": 0}, "on_each_pair's_order": {"agree": 2, "disagree": 0, "too_close_to_tell": 1}, "mean_difference": -0.01, "mean_absolute_difference_as_percent_of_the_mean_size": 2.3, "mean_absolute_difference_in_changes_between_members_as_percent_of_their_mean_size": 22.7}}}]}